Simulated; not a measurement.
{"formula": "GaMo4Te8", "space_group": "F-43m", "property": "orbital make-up of the electronic states", "method": {"name": "r²SCAN+rVV10, with Löwdin's projections of the states", "program": "our DFT code", "known_error": "In our tests on 61 crystals, our DFT code and VASP agreed within 0.05 eV on a centre and 1 point on a share nine times in ten, but another choice of orbitals often changes a share by 10 to 60% of itself, and typically moves a centre by 0.1 eV, or by 0.3 for an early metal's d and 0.7 for a metal's p."}, "notes": ["Our DFT code projects the states on free atoms' orbitals, made orthogonal by Löwdin's method, and our own script averages over energy, so counts and shares are approximate.", "A shell's centre is the mean energy of the middle 80% of its filled states, over all its element's atoms, and its marks are the means around their 10% and 90% points. Its count includes its share of the bonds, so a formally empty shell has one too.", "Energies are from the valence-band top, and states are counted down to −17 eV. A shell may have gaps between its marks, so its centre is a mean and needn't be a level. Weight in a distant band can pull a mark far out, and the centre too.", "The shares of the highest filled and the lowest empty state are means over any states that are degenerate with them. Those within 0.3 eV can differ, since a flatter band nearby can outweigh that state.", "The rest of the states lies in shells that aren't named, such as most elements' outer s, or in no orbital, as between the atoms. Most metals' empty p shells aren't projected on, so their neighbours' counts and shares take in part of that weight.", "These states are calculated without spin–orbit coupling, which would split Te 5p.", "The remaining notes are on the crystal's structure and ground state.", "r²SCAN+rVV10 can choose the wrong magnetic order, or give one to a crystal that really has none."], "caution": "The crystal's structure or ground state is in some doubt; see the notes after the results.", "structure": {"cell": {"a": 10.927}, "sites": [["Ga", "4a", 0, 0, 0], ["Mo", "16e", 0.4022, 0.4022, 0.4022], ["Te", "16e", 0.1378, 0.1378, 0.1378], ["Te", "16e", 0.6369, 0.6369, 0.6369]], "relaxed_in": "r²SCAN+rVV10", "starting_structure": "a guess, made by putting other elements into another crystal's structure, and relaxing or resizing it with learned potentials"}, "values": {"filled_shells": {"Ga 4s": {"electrons_per_atom": 1.2, "centre_eV": -7.3, "lower_mark_eV": -12.1, "upper_mark_eV": -3.3}, "Ga 4p": {"electrons_per_atom": 2.0, "centre_eV": null, "lower_mark_eV": null, "upper_mark_eV": -1.0}, "Mo 4d": {"electrons_per_atom": 5.4, "centre_eV": -2.08, "lower_mark_eV": -5.5, "upper_mark_eV": -0.3}, "Te 5s": {"electrons_per_atom": 1.7, "centre_eV": -11.44, "lower_mark_eV": -12.5, "upper_mark_eV": -7.4}, "Te 5p": {"electrons_per_atom": 4.1, "centre_eV": -3.12, "lower_mark_eV": -5.4, "upper_mark_eV": -1.1}}, "shares_within_0.3_eV_of_the_valence_band_top_percent": {"Mo 4d": 77, "Te 5p": 16, "Te 5s": 2, "Ga 4p": 2, "the rest": 3}, "shares_within_0.3_eV_of_the_conduction_band_bottom_percent": {"Mo 4d": 81, "Te 5p": 12, "Ga 4p": 2, "Te 5s": 2, "the rest": 3}, "shares_of_the_highest_filled_state_percent": {"Mo 4d": 78, "Te 5p": 17, "Te 5s": 2, "Ga 4p": 1, "the rest": 1}, "shares_of_the_lowest_empty_state_percent": {"Mo 4d": 81, "Te 5p": 12, "Ga 4p": 2, "Te 5s": 1, "the rest": 4}, "other_spins_edge_below_the_valence_band_top_eV": 0.15, "other_spins_edge_above_the_conduction_band_bottom_eV": 0.6, "top_and_bottom_have_opposite_spins": false}, "ground_state": {"method": "r²SCAN+rVV10", "program": "our DFT code", "energy_above_hull_meV_per_atom": 14, "magnetic_order": "ferromagnetic", "kind_of_order_is_decided_in_this_method": false}, "notes_on_the_results": {"notes": ["Part of Ga 4p lies far down, among the s bands, which pull its lower mark down to −11.6 eV, and can pull its centre too, which comes out at −5.05 eV, so neither is given as a value.", "The remaining notes are on the crystal's structure and ground state.", "The magnetic order is undecided, since no other order was obtained on this structure.", "A distortion to a lower symmetry strains the crystal by up to 0.9% and shifts atoms by up to 0.06 Å, which is averaged out in the structure that is given.", "In r²SCAN+rVV10, a gap as narrow as this crystal's is often half the real one, or less."]}, "run_times": {"this_property": ["Our DFT code, r²SCAN+rVV10 single point with density of states (13 atoms, 5×5×5 k-mesh, 9×9×9 k-mesh for the density of states, spin-polarised): 5.4 min on 16 vCPUs (Intel Xeon)."]}}